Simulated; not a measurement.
{"formula": "Sr2ZnPoO6", "space_group": "C2/m", "property": "effective masses", "method": {"name": "r²SCAN without spin–orbit coupling or phonons, as the bare bands' conductivity masses, averaged over each edge's carriers at 300 K", "program": "The DFT code and BoltzTraP2 26.3.1"}, "notes": ["A carrier's mass is the harmonic mean over directions.", "The distance to the next band is the least at one k-point, among the states within 0.1 eV of the edge.", "The remaining notes are on the crystal's structure and ground state.", "Nearly all the compounds of Po from which the hull is built are copies of like elements' compounds, so a missing competing phase is likelier than usual.", "The gap of an oxide of Zn, Cd, In or tetravalent Sn in r²SCAN is often half the real one."], "caution": "Some of these results are doubtful; see the notes after them.", "values": {"electron_mass_mₑ": 0.48, "electron_masses_by_direction_mₑ": {"along b": 0.41, "at 6° from the normal to the bc plane": 0.5, "at 6° from c": 0.57}, "electron_density_of_states_mass_mₑ": 0.48, "effective_density_of_conduction_states_at_300_K_per_cm3": 8.4e+18, "conduction_bottom_at": "Γ", "distance_to_the_next_conduction_band_eV": 5.0, "hole_mass_mₑ": 0.97, "hole_masses_by_direction_mₑ": {"along b": 0.46, "at 2° from c": 1.2, "at 2° from the normal to the bc plane": 13}, "hole_density_of_states_mass_mₑ": 2.3, "effective_density_of_valence_states_at_300_K_per_cm3": 8.7e+19, "valence_top_at": "Γ", "distance_to_the_next_valence_band_eV": 0.11}, "structure": {"cell": {"a": 9.93, "b": 5.724, "c": 5.8, "beta": 125.64}, "sites": [["Sr", "4i", 0.2508, 0, 0.7436], ["Zn", "2a", 0, 0, 0], ["Po", "2d", 0, 0.5, 0.5], ["O", "4i", 0.2524, 0, 0.1775], ["O", "8j", 0.0412, 0.251, 0.2953]], "relaxed_in": "r²SCAN", "starting_structure": "a guess, made by putting other elements into another crystal's structure, with its cell estimated from like compounds, by learned potentials and a fit to DFT's volumes"}, "ground_state": {"method": "r²SCAN", "program": "dft", "energy_above_hull_meV_per_atom": 0, "magnetic_order": "none"}, "notes_on_the_results": {"notes": ["The gap of these bands, 0.85 eV, is well under HSE06's with spin–orbit coupling, 1.64, so their edges may be other states than the real ones, or have other shapes."], "on_the_method": {"known_error": "These bands' gap is far from HSE06's, which our tests don't cover, and a light band's mass can then be off by a factor of two or more."}}, "run_times": {"this_property": ["r²SCAN single point with band energies (10 atoms, 192 k-points, bands at 100 k-points): 25 s on 4 vCPUs (Intel Xeon).", "r²SCAN single point with band energies, 4 runs (10 atoms, 192 k-points): from 8 s (bands at 286 k-points) to 21 s (bands at 320 k-points) on 16 vCPUs, summing to 66 s.", "BoltzTraP2, band interpolation and Boltzmann transport (10 atoms, 4 bands, 616 irreducible k-points): 9 s on 4 vCPUs (AMD EPYC).", "Together these used 20 vCPU-minutes."]}}